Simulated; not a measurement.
{"series": "The cleavage of fluorite-type BaF2", "what_changes": "the plane", "about": "These values are gathered from the members' own records, and the series may have further members that aren't given here. A pair of members is compared in the methods that have both. The methods disagree on it if two put it in opposite orders, each by more than any stated margin, and it's otherwise too close to tell if one is within that margin. Signs are counted likewise. A percentage is null where the mean size is within the margin. Agreement between methods doesn't show that they're right.", "quantities": [{"quantity": "the lowest relaxed work of separation, in J/m²", "methods_and_checks": ["The work of separation is the energy to part the crystal at a cut, per unit area, and so is the sum of the two new faces' energies. The rigid one moves the two sides apart with no atom relaxed, and the traction is its slope with the opening. r²SCAN relaxed a member in VASP 6.6.1 (a patched build), and any other functional is a single point on its structures, strained to its own lattice but for HSE06 and r²SCAN+rVV10. On the cases calculated so far, the main method missed its check against published measurements, most of them taken from abstracts or at second hand: Griffith's toughness was off by 31% (0.18 MPa√m) at the median of 37 measured planes of brittle crystals, and too low in 25, and the order was right in 92% of the pairs whose measurements differ by over 30%. The plane of lowest toughness was one that is seen to cleave most readily in 36 of 47 crystals."], "members": [{"member": "(1 1 1)", "r2SCAN": 0.692, "PBEsol": 0.612, "r2SCAN+rVV10": 0.869, "HSE06": 0.582}, {"member": "(1 0 0)", "r2SCAN": 1.373, "PBEsol": 1.216, "r2SCAN+rVV10": 1.613, "HSE06": 1.162}, {"member": "(1 1 0)", "r2SCAN": 0.919, "PBEsol": 0.818, "r2SCAN+rVV10": 1.111, "HSE06": 0.788}, {"member": "(2 1 1)", "note": "Even in the plane's own cell, the clean faces are a reconstruction that the search found, and which may need heat to form. Relaxed as they were cut, their work without spin is 0.29 J/m², or 27%, higher.", "r2SCAN": 1.072, "PBEsol": 0.951, "r2SCAN+rVV10": 1.278, "HSE06": 0.906}], "agreement": {"margin": 0.03, "all methods": {"on_each_member's_sign": {"agree": 4, "disagree": 0}, "on_each_pair's_order": {"agree": 6, "disagree": 0}}, "PBEsol against r2SCAN": {"on_each_member's_sign": {"agree": 4, "disagree": 0}, "on_each_pair's_order": {"agree": 6, "disagree": 0}, "mean_difference": -0.115, "mean_absolute_difference_as_percent_of_the_mean_size": 11.3, "mean_absolute_difference_in_changes_between_members_as_percent_of_their_mean_size": 11.4}, "r2SCAN+rVV10 against r2SCAN": {"on_each_member's_sign": {"agree": 4, "disagree": 0}, "on_each_pair's_order": {"agree": 6, "disagree": 0}, "mean_difference": 0.204, "mean_absolute_difference_as_percent_of_the_mean_size": 20.1, "mean_absolute_difference_in_changes_between_members_as_percent_of_their_mean_size": 9.2}, "HSE06 against r2SCAN": {"on_each_member's_sign": {"agree": 4, "disagree": 0}, "on_each_pair's_order": {"agree": 6, "disagree": 0}, "mean_difference": -0.155, "mean_absolute_difference_as_percent_of_the_mean_size": 15.2, "mean_absolute_difference_in_changes_between_members_as_percent_of_their_mean_size": 15.4}}}, {"quantity": "the rigid work of separation, in J/m²", "methods_and_checks": ["The work of separation is the energy to part the crystal at a cut, per unit area, and so is the sum of the two new faces' energies. The rigid one moves the two sides apart with no atom relaxed, and the traction is its slope with the opening. r²SCAN relaxed a member in VASP 6.6.1 (a patched build), and any other functional is a single point on its structures, strained to its own lattice but for HSE06 and r²SCAN+rVV10. On the cases calculated so far, the main method missed its check against published measurements, most of them taken from abstracts or at second hand: Griffith's toughness was off by 31% (0.18 MPa√m) at the median of 37 measured planes of brittle crystals, and too low in 25, and the order was right in 92% of the pairs whose measurements differ by over 30%. The plane of lowest toughness was one that is seen to cleave most readily in 36 of 47 crystals."], "members": [{"member": "(1 1 1)", "r2SCAN": 0.719, "PBEsol": 0.637, "r2SCAN+rVV10": 0.904}, {"member": "(1 0 0)", "r2SCAN": 2.04, "PBEsol": 1.895, "r2SCAN+rVV10": 2.26}, {"member": "(1 1 0)", "r2SCAN": 1.152, "PBEsol": 1.063, "r2SCAN+rVV10": 1.345}, {"member": "(2 1 1)", "note": "Even in the plane's own cell, the clean faces are a reconstruction that the search found, and which may need heat to form. Relaxed as they were cut, their work without spin is 0.29 J/m², or 27%, higher.", "r2SCAN": 1.935, "PBEsol": 1.825, "r2SCAN+rVV10": 2.13}], "agreement": {"margin": 0.03, "all methods": {"on_each_member's_sign": {"agree": 4, "disagree": 0}, "on_each_pair's_order": {"agree": 6, "disagree": 0}}, "PBEsol against r2SCAN": {"on_each_member's_sign": {"agree": 4, "disagree": 0}, "on_each_pair's_order": {"agree": 6, "disagree": 0}, "mean_difference": -0.107, "mean_absolute_difference_as_percent_of_the_mean_size": 7.3, "mean_absolute_difference_in_changes_between_members_as_percent_of_their_mean_size": 4.4}, "r2SCAN+rVV10 against r2SCAN": {"on_each_member's_sign": {"agree": 4, "disagree": 0}, "on_each_pair's_order": {"agree": 6, "disagree": 0}, "mean_difference": 0.198, "mean_absolute_difference_as_percent_of_the_mean_size": 13.6, "mean_absolute_difference_in_changes_between_members_as_percent_of_their_mean_size": 2.3}}}, {"quantity": "the peak of the rigid traction, in GPa", "methods_and_checks": ["The work of separation is the energy to part the crystal at a cut, per unit area, and so is the sum of the two new faces' energies. The rigid one moves the two sides apart with no atom relaxed, and the traction is its slope with the opening. r²SCAN relaxed a member in VASP 6.6.1 (a patched build), and any other functional is a single point on its structures, strained to its own lattice but for HSE06 and r²SCAN+rVV10. On the cases calculated so far, the main method missed its check against published measurements, most of them taken from abstracts or at second hand: Griffith's toughness was off by 31% (0.18 MPa√m) at the median of 37 measured planes of brittle crystals, and too low in 25, and the order was right in 92% of the pairs whose measurements differ by over 30%. The plane of lowest toughness was one that is seen to cleave most readily in 36 of 47 crystals."], "members": [{"member": "(1 1 1)", "r2SCAN": 6.04, "PBEsol": 5.56, "r2SCAN+rVV10": 6.84}, {"member": "(1 0 0)", "r2SCAN": 12.3, "PBEsol": 12.0, "r2SCAN+rVV10": 13.1}, {"member": "(1 1 0)", "r2SCAN": 7.54, "PBEsol": 7.14, "r2SCAN+rVV10": 8.36}, {"member": "(2 1 1)", "note": "Even in the plane's own cell, the clean faces are a reconstruction that the search found, and which may need heat to form. Relaxed as they were cut, their work without spin is 0.29 J/m², or 27%, higher.", "r2SCAN": 9.26, "PBEsol": 8.84, "r2SCAN+rVV10": 10.0}], "agreement": {"margin": 0.3, "all methods": {"on_each_member's_sign": {"agree": 4, "disagree": 0}, "on_each_pair's_order": {"agree": 6, "disagree": 0}}, "PBEsol against r2SCAN": {"on_each_member's_sign": {"agree": 4, "disagree": 0}, "on_each_pair's_order": {"agree": 6, "disagree": 0}, "mean_difference": -0.4, "mean_absolute_difference_as_percent_of_the_mean_size": 4.6, "mean_absolute_difference_in_changes_between_members_as_percent_of_their_mean_size": 2.7}, "r2SCAN+rVV10 against r2SCAN": {"on_each_member's_sign": {"agree": 4, "disagree": 0}, "on_each_pair's_order": {"agree": 6, "disagree": 0}, "mean_difference": 0.79, "mean_absolute_difference_as_percent_of_the_mean_size": 9.0, "mean_absolute_difference_in_changes_between_members_as_percent_of_their_mean_size": 1.2}}}, {"quantity": "Griffith's toughness at its least, in MPa√m", "methods_and_checks": ["The work of separation is the energy to part the crystal at a cut, per unit area, and so is the sum of the two new faces' energies. The rigid one moves the two sides apart with no atom relaxed, and the traction is its slope with the opening. r²SCAN relaxed a member in VASP 6.6.1 (a patched build), and any other functional is a single point on its structures, strained to its own lattice but for HSE06 and r²SCAN+rVV10. On the cases calculated so far, the main method missed its check against published measurements, most of them taken from abstracts or at second hand: Griffith's toughness was off by 31% (0.18 MPa√m) at the median of 37 measured planes of brittle crystals, and too low in 25, and the order was right in 92% of the pairs whose measurements differ by over 30%. The plane of lowest toughness was one that is seen to cleave most readily in 36 of 47 crystals."], "members": [{"member": "(1 1 1)", "r2SCAN": 0.228}, {"member": "(1 0 0)", "r2SCAN": 0.32}, {"member": "(1 1 0)", "r2SCAN": 0.262}, {"member": "(2 1 1)", "note": "Even in the plane's own cell, the clean faces are a reconstruction that the search found, and which may need heat to form. Relaxed as they were cut, their work without spin is 0.29 J/m², or 27%, higher.", "r2SCAN": 0.283}]}]}